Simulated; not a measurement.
{"material": "Fd-3m C(100) on P6₃/mmc Sc₂O₂S(0001)", "family": "junctions of semiconductors and insulators", "design": {"substrate": "Sc2O2S", "film": "C", "fit": 1}, "method": "One abrupt interface between two stoichiometric slabs in vacuum, at 0 K, with the film strained to the substrate. Indices are on the axes of each space group's standard setting. Each crystal was relaxed beforehand in r²SCAN+rVV10 in VASP. The learned potential PET-MAD ranked its faces and endings, and with D3 chose the arrangement, and but for magnetic metals and some other magnets set the film's thinning and inner displacements and each slab's far face, which DFT holds as they are. r²SCAN+rVV10 in our DFT code (PAW, 480 eV, dipole correction) relaxed up to 6 Å on each side of the interface, and the same atoms of each slab alone, for up to three pairs of endings. The values are those of the pair with the highest work of separation less the cost of its two cuts, which is the potential's less what the bare slabs gain in DFT. A bare slab of diamond, Si, Ge or SiC is then run again, as a single point, from parallel and opposed spins on its atoms that lack a fourth neighbour. If that lowers it by over 0.02 J/m², the joined cell is run from the same start. The bare slab is also started with 2 µB on any atom that has only two neighbours, and relaxed from that. A cell that spin lowers by over 0.005 J/m², and leaves with a force of over 0.3 eV/Å, is relaxed again with it, and each cell's lowest state counts. That is done for the first pair of endings, and for any other that trails it by less than the first's bare slabs gain plus 0.15 J/m², and their ranking then counts each joined cell's gain too. Band edges are those of the unstrained bulk crystals in HSE06, plus any spin–orbit shift, lined up by the atoms' potentials in each slab's middle, and followed to the interface along any field there.", "check_against_measurements": {"summary": "The valence offsets were compared with published measurements on 103 pairs, whatever face was measured, and the conduction offsets on 40, many of them derived from measured gaps. They were 0.91 and 0.93 eV off (root mean square). Half of the valence offsets were within 0.38 eV, but 19 missed by over 1 eV, and the worst by 3.9 eV. Sorted afterwards, those with a face that is said to be made neutral by a partly filled plane, or with a warning of a field, did no better than predicting no change, and those with a gap of over 6 eV were about 1.2 eV off. The work and the dipole are unchecked. About a fifth of the library was added after this comparison: most of its magnets, ordered alloys and semimetals, every crystal of over 24 atoms, and those with Pr, Nd or a noble gas.", "properties": {"valence offset": {"bar": "missed, with a mean error in a change of 0.92 eV, against a bar of 0.35 and 1.76 for predicting no change", "least_change_taken_as_resolved": "0.95 eV"}, "conduction offset": {"bar": "missed, with a mean error in a change of 0.70 eV, against a bar of 0.35 and 1.42 for predicting no change", "least_change_taken_as_resolved": "0.95 eV"}}}, "known_limit": "Our DFT code often warns that a k-mesh, which is shifted off Γ, lacks the crystal's symmetry. For 107 bulk crystals with that warning, the HSE06 gaps were within 0.1 eV of VASP's. Its effect on the slabs is untested.", "warnings": ["Nothing tests how far the two crystals would react in time, or whether this interface could be grown. Other faces, endings or oxygen contents can give very different values."], "caution": "Some of these results are doubtful; see the notes after them.", "substrate": {"formula": "Sc2O2S", "space_group": "P6_3/mmc", "lattice_lengths_A": [3.527, 3.527, 12.538], "face": "(0001)", "cells_in_the_ending": 1, "outer_planes_before_relaxing": "O, Sc at 0.5 Å, S at 2.3 Å", "on_the_relaxed_bare_face": "each element's outermost atom lies at a depth of 0.0 Å for O, 0.6 Å for Sc and 2.4 Å for S", "hse06_gap_eV": 3.24, "r2scan_rvv10_gap_without_spin_orbit_coupling_eV": 2.39, "spin_orbit_coupling_included": false, "bare_ionisation_energy_eV": 5.94, "bare_electron_affinity_eV": 2.7}, "film": {"formula": "C", "space_group": "Fd-3m", "lattice_lengths_A": [3.559, 3.559, 3.559], "face": "(100)", "cells_in_the_ending": 1, "outer_planes_before_relaxing": "C, C at 0.9 Å, C at 1.8 Å, C at 2.7 Å", "note": "The lattice lengths are the unstrained crystal's, and the bare levels the strained film's.", "hse06_gap_eV": 5.3, "r2scan_rvv10_gap_without_spin_orbit_coupling_eV": 4.34, "spin_orbit_coupling_included": false, "bare_ionisation_energy_eV": 6.53, "bare_electron_affinity_eV": 1.23}, "fit": "5 cells of C(100) on 3 of Sc₂O₂S(0001), with [001] along [11-20], in 32.3 Å² and 135 atoms; the film is strained by +3.0% and −0.9% in the plane and −0.1% along its normal", "values": {"valence_offset_eV": 1.71, "conduction_offset_eV": 3.77, "work_of_separation_J_per_m2": null, "shortest_distance_across_A": 1.42, "interface_dipole_eV": 2.3, "alignment": "staggered (type II), with the lower conduction edge in Sc₂O₂S and the higher valence edge in C"}, "standard_errors": {}, "definitions": {"valence_offset_eV": "The film's valence edge less the substrate's.", "conduction_offset_eV": "The film's conduction edge less the substrate's.", "work_of_separation_J_per_m2": "The energy to part the interface into two relaxed slabs, with the film still strained.", "shortest_distance_across_A": "The shortest distance between an atom of the substrate and one of the film.", "interface_dipole_eV": "How far joining raises the film's levels against the substrate's, from where a common vacuum level puts them."}, "search": ["Sc₂O₂S ends, before relaxing and in one cell of its face, in O, Sc at 0.5 Å, S at 2.3 Å", "C ends, before relaxing and in one cell of its face, in C, C at 0.9 Å, C at 1.8 Å, C at 2.7 Å", "the far face of C, away from the interface, is capped with hydrogen, which the count of atoms includes"], "other_endings": [], "bonding": "shortest distance across 1.42 Å (C–O, the film's atom first); contacts within 1.17 times their covalent radii and 0.7 Å of both atoms' shortest: C–O 9.3 per nm² at 1.42–1.49 Å, C–Sc 12.4 per nm² at 2.13–2.76 Å", "structure": {"cell_A": [[3.527, 0.0, 0.0], [-1.764, 9.164, 0.0], [0.0, 0.0, 46.08]], "symbols": "O Sc S Sc O O Sc S Sc O O Sc S Sc O O Sc S Sc O O Sc S Sc O O Sc S Sc O O Sc S Sc O O Sc S Sc O O Sc S Sc O C C C C C C C C C C C C C C C C H H C C C C C C C C C C C C C C C C H H C C C C C C C C C C C C C C C C H H C C C C C C C C C C C C C C C C H H C C C C C C C C C C C C C C C C H H", "substrate_atoms": 45, "positions_from_the_learned_potential_A": [[-0.0, 2.04, 6.58], [1.76, 1.02, 7.16], [1.76, 9.16, 8.94], [1.76, 1.02, 10.73], [-0.0, 2.04, 11.24], [1.76, 1.02, 12.88], [-0.0, 2.04, 13.4], [0.0, 0.0, 15.19], [-0.0, 2.04, 16.98], [1.76, 1.02, 17.51], [-0.0, 2.05, 19.17], [1.77, 1.01, 19.59], [-1.64, 9.15, 21.37], [2.06, 1.11, 23.0], [0.31, 1.45, 23.96], [1.76, 5.09, 6.58], [-0.0, 4.07, 7.16], [1.76, 3.05, 8.94], [-0.0, 4.07, 10.73], [1.76, 5.09, 11.24], [-0.0, 4.07, 12.88], [1.76, 5.09, 13.4], [1.76, 3.05, 15.19], [1.76, 5.09, 16.98], [-0.0, 4.07, 17.51], [1.75, 5.08, 19.17], [-0.02, 4.08, 19.64], [1.66, 3.1, 21.52], [-0.27, 4.01, 23.41], [1.23, 5.3, 24.02], [-0.0, 8.15, 6.58], [1.76, 7.13, 7.16], [-0.0, 6.11, 8.94], [1.76, 7.13, 10.73], [-0.0, 8.15, 11.24], [1.76, 7.13, 12.88], [-0.0, 8.15, 13.4], [-0.0, 6.11, 15.19], [-0.0, 8.15, 16.98], [1.76, 7.13, 17.51], [0.02, 8.14, 19.15], [1.77, 7.12, 19.62], [-0.03, 6.09, 21.5], [1.93, 7.14, 23.19], [0.39, 8.41, 23.88], [-0.28, 4.17, 38.49], [2.26, 4.98, 37.66], [-0.38, 5.9, 36.76], [0.5, 4.99, 35.88], [-0.38, 4.07, 34.99], [2.26, 4.99, 34.11], [-0.38, 5.9, 33.22], [0.5, 4.99, 32.33], [-0.38, 4.07, 31.44], [2.26, 4.99, 30.55], [-0.38, 5.9, 29.66], [0.51, 4.99, 28.77], [-0.38, 4.09, 27.88], [2.28, 4.98, 26.94], [-0.32, 5.94, 26.06], [0.47, 4.91, 25.21], [-0.61, 3.91, 39.5], [0.48, 4.83, 38.77], [-0.28, 7.84, 38.49], [-1.26, 8.65, 37.66], [1.38, 0.4, 36.76], [0.5, 8.65, 35.88], [-0.38, 7.73, 34.99], [-1.26, 8.65, 34.11], [1.38, 0.4, 33.22], [0.5, 8.65, 32.33], [-0.38, 7.73, 31.44], [-1.26, 8.65, 30.55], [1.38, 0.4, 29.66], [0.5, 8.65, 28.78], [-0.37, 7.73, 27.88], [-1.32, 8.71, 27.01], [1.36, 0.4, 26.07], [0.15, 8.27, 25.3], [-0.61, 7.58, 39.5], [0.48, 8.49, 38.77], [1.49, 6.0, 38.49], [0.5, 6.81, 37.66], [1.38, 7.73, 36.76], [-1.26, 6.82, 35.88], [1.38, 5.9, 34.99], [0.5, 6.82, 34.11], [1.38, 7.73, 33.22], [-1.26, 6.82, 32.33], [1.38, 5.9, 31.44], [0.5, 6.82, 30.55], [1.38, 7.73, 29.66], [-1.25, 6.81, 28.77], [1.4, 5.89, 27.88], [0.56, 6.78, 27.02], [1.39, 7.72, 26.13], [-0.96, 7.15, 25.32], [1.15, 5.74, 39.5], [2.24, 6.66, 38.77], [1.49, 2.34, 38.49], [0.5, 3.15, 37.66], [1.38, 4.07, 36.76], [2.26, 3.15, 35.88], [1.38, 2.24, 34.99], [0.5, 3.15, 34.11], [1.38, 4.07, 33.22], [2.26, 3.15, 32.33], [1.38, 2.24, 31.44], [0.5, 3.15, 30.55], [1.38, 4.07, 29.66], [2.25, 3.15, 28.76], [1.36, 2.23, 27.87], [0.45, 3.18, 27.02], [1.34, 4.02, 26.07], [1.97, 2.84, 25.25], [1.15, 2.08, 39.5], [2.24, 2.99, 38.77], [3.25, 0.51, 38.49], [2.26, 1.31, 37.66], [-0.38, 2.23, 36.76], [0.5, 1.32, 35.88], [3.15, 0.4, 34.99], [2.26, 1.32, 34.11], [-0.38, 2.24, 33.22], [0.5, 1.32, 32.33], [3.15, 0.4, 31.44], [2.26, 1.32, 30.55], [-0.38, 2.24, 29.66], [0.5, 1.32, 28.78], [3.14, 0.41, 27.91], [2.29, 1.27, 26.99], [-0.41, 2.25, 26.12], [0.77, 1.67, 25.3], [2.92, 0.24, 39.5], [0.48, 1.16, 38.77]], "relaxed_positions_A": [[-0.0, 2.04, 6.58], [1.76, 1.02, 7.16], [1.76, 9.16, 8.94], [1.76, 1.02, 10.73], [-0.0, 2.04, 11.24], [1.76, 1.02, 12.88], [0.0, 2.04, 13.4], [0.0, 0.0, 15.19], [0.0, 2.04, 16.98], [1.76, 1.02, 17.51], [0.0, 2.05, 19.14], [1.78, 1.02, 19.63], [-1.66, 9.16, 21.38], [2.07, 1.13, 23.08], [0.31, 1.42, 23.99], [1.76, 5.09, 6.58], [-0.0, 4.07, 7.16], [1.76, 3.05, 8.94], [-0.0, 4.07, 10.73], [1.76, 5.09, 11.24], [0.0, 4.07, 12.88], [1.76, 5.09, 13.4], [1.76, 3.05, 15.19], [1.76, 5.09, 16.98], [0.0, 4.07, 17.51], [1.75, 5.08, 19.14], [-0.02, 4.08, 19.67], [1.7, 3.08, 21.5], [-0.34, 4.08, 23.45], [1.24, 5.3, 24.02], [-0.0, 8.15, 6.58], [1.76, 7.13, 7.16], [-0.0, 6.11, 8.94], [1.76, 7.13, 10.73], [-0.0, 8.15, 11.24], [1.76, 7.13, 12.88], [0.0, 8.15, 13.4], [0.0, 6.11, 15.19], [0.0, 8.15, 16.98], [1.76, 7.13, 17.51], [0.01, 8.14, 19.12], [1.77, 7.12, 19.65], [-0.04, 6.1, 21.48], [1.94, 7.16, 23.24], [0.39, 8.41, 23.89], [-0.27, 4.16, 38.51], [2.27, 4.97, 37.68], [-0.37, 5.89, 36.78], [0.51, 4.97, 35.9], [-0.37, 4.06, 35.01], [2.27, 4.97, 34.13], [-0.37, 5.89, 33.24], [0.51, 4.97, 32.35], [-0.37, 4.06, 31.46], [2.27, 4.97, 30.57], [-0.37, 5.89, 29.68], [0.51, 4.97, 28.79], [-0.38, 4.07, 27.9], [2.29, 4.96, 26.96], [-0.3, 5.93, 26.07], [0.48, 4.9, 25.24], [-0.6, 3.9, 39.52], [0.49, 4.81, 38.79], [-0.27, 7.83, 38.51], [-1.26, 8.63, 37.68], [1.39, 0.39, 36.78], [0.51, 8.64, 35.9], [-0.37, 7.72, 35.01], [-1.26, 8.64, 34.13], [1.39, 0.39, 33.24], [0.51, 8.64, 32.35], [-0.37, 7.72, 31.46], [-1.26, 8.64, 30.57], [1.39, 0.39, 29.68], [0.5, 8.64, 28.8], [-0.37, 7.73, 27.9], [-1.31, 8.69, 27.02], [1.37, 0.39, 26.09], [0.16, 8.27, 25.32], [-0.6, 7.56, 39.52], [0.49, 8.48, 38.79], [1.49, 5.99, 38.51], [0.51, 6.8, 37.68], [1.39, 7.72, 36.78], [-1.25, 6.81, 35.9], [1.39, 5.89, 35.01], [0.51, 6.81, 34.13], [1.39, 7.72, 33.24], [-1.26, 6.81, 32.35], [1.39, 5.89, 31.46], [0.51, 6.81, 30.57], [1.39, 7.72, 29.68], [-1.24, 6.8, 28.79], [1.41, 5.87, 27.9], [0.56, 6.78, 27.04], [1.39, 7.72, 26.14], [-0.96, 7.14, 25.33], [1.16, 5.73, 39.52], [2.25, 6.65, 38.79], [1.49, 2.33, 38.51], [0.51, 3.14, 37.68], [1.39, 4.06, 36.78], [2.27, 3.14, 35.9], [1.39, 2.22, 35.01], [0.51, 3.14, 34.13], [1.39, 4.06, 33.24], [2.27, 3.14, 32.35], [1.39, 2.22, 31.46], [0.51, 3.14, 30.57], [1.39, 4.06, 29.68], [2.26, 3.14, 28.79], [1.38, 2.22, 27.9], [0.46, 3.16, 27.04], [1.34, 4.01, 26.09], [1.99, 2.82, 25.26], [1.16, 2.07, 39.52], [2.25, 2.98, 38.79], [3.26, 0.49, 38.51], [2.27, 1.3, 37.68], [-0.37, 2.22, 36.78], [0.51, 1.31, 35.9], [3.15, 0.39, 35.01], [2.27, 1.31, 34.13], [-0.37, 2.22, 33.24], [0.51, 1.31, 32.35], [3.15, 0.39, 31.46], [2.27, 1.31, 30.57], [-0.37, 2.22, 29.68], [0.51, 1.31, 28.8], [3.15, 0.4, 27.93], [2.3, 1.26, 27.02], [-0.4, 2.24, 26.14], [0.78, 1.64, 25.32], [2.92, 0.23, 39.52], [0.49, 1.15, 38.79]], "largest_force_eV_per_A": 0.18}, "spins_of_the_dangling_bonds": ["from a start with 2 µB on any atom with only two neighbours, and in our DFT code's spheres, the 5 atoms with dangling bonds on C's joining face keep 0.07 to 0.64 µB, of both signs, when it's bare, and next to none in the joined cell, which started with parallel spins", "spin on the dangling bonds of its joining face lowers C's bare slab by 0.15 J/m², once it's relaxed again", "starting the dangling bonds with spin lowers the joined cell by next to nothing"], "notes_on_the_results": {"warnings": ["Alone, the slab of C has states deep in its gap, as a face that isn't fully reconstructed does. Its bare levels, the dipole and the work may therefore be far from a real surface's, and so may the line-up where the crystals hardly bond.", "The dangling bonds' spins were started only in the collinear ways that the method names, on structures that were found without them. r²SCAN often favours magnetism too much, and the real face may have none.", "The bare face of C has an atom with only two neighbours. Such an atom's two spins can lie parallel or paired at nearly the same energy, with quite different levels."], "why_null": "Values of work_of_separation_J_per_m2 that aren't known to be sound are left out."}, "run_times": ["structure search with the learned potential PET-MAD and D3 (135 atoms): 734 s on 16 vCPUs (AMD EPYC).", "r²SCAN+rVV10 potentials and edges of a bulk crystal in our DFT code, 2 runs (2 to 10 atoms): 7 s each on 16 vCPUs (AMD EPYC, Intel Xeon).", "HSE06 band edges of a bulk crystal in our DFT code, 2 runs (2 to 10 atoms): 4 to 10 s each on 16 vCPUs (AMD EPYC).", "r²SCAN+rVV10 relaxation of a slab in our DFT code, 4 runs (45 to 135 atoms): 30 to 678 s each on 16 vCPUs (AMD EPYC, Intel Xeon).", "r²SCAN+rVV10 single point of a slab in our DFT code, 3 runs (45 to 135 atoms): 13 to 88 s each on 16 vCPUs (AMD EPYC).", "r²SCAN+rVV10 single point of a slab, from further starts of its spins, in our DFT code, 6 runs (90 to 135 atoms): 45 to 198 s each on 16 vCPUs (AMD EPYC, Intel Xeon).", "r²SCAN+rVV10 relaxation of a slab, from further starts of its spins, in our DFT code, 3 runs (90 atoms): 340 to 1,578 s each on 16 vCPUs (AMD EPYC, Intel Xeon).", "HSE06 band edges of Sc₂O₂S, at listed points and over the zone, in our DFT code (10 atoms): 13 s on 16 vCPUs (AMD EPYC).", "HSE06 band edges of C, at listed points and over the zone, in our DFT code (2 atoms): 6 s on 16 vCPUs (AMD EPYC)."]}